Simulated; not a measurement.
{"formula": "Y4In3Ga", "space_group": "Pmm2", "property": "magnetic ground state among collinear orders", "method": {"name": "r²SCAN", "program": "dft", "known_error": "On metals with no moment on V to Ni or in an f shell in our tests, it told rightly whether a magnet has a net moment or is an antiferromagnet in 4 of 7, gave moments to 7 of 18 that have no magnetic order, and made weak magnets' moments several times too large. Its competing phases and elements may have used any of our builds. Put on one zero, their energies agreed within 0.13 meV per atom in nine of ten, but about one magnetic run in fifty ended in another state."}, "notes": ["The moments are spins alone, and a site's is that within a sphere whose radius is about 0.4 of its atom's shortest bond.", "A label such as Y1 counts that element's sites, in the structure's order.", "The polarisation is averaged over about 0.1 eV."], "caution": "Some of these results are doubtful; see the notes after them.", "structure": {"cell": {"a": 4.286, "b": 4.492, "c": 11.31}, "sites": [["Y", "1a", 0, 0, 0], ["Y", "1b", 0, 0.5, 0.4952], ["Y", "1c", 0.5, 0, 0.2675], ["Y", "1d", 0.5, 0.5, 0.7823], ["In", "1a", 0, 0, 0.7201], ["In", "1b", 0, 0.5, 0.2106], ["In", "1c", 0.5, 0, 0.5511], ["Ga", "1d", 0.5, 0.5, 0.0536]], "relaxed_in": "r²SCAN", "starting_structure": "a guess, made by putting other elements into another crystal's structure, and relaxing or resizing it with learned potentials"}, "values": {"magnetic_order": "ferromagnetic", "kind_of_order_is_decided_in_this_method": true, "net_moment_μB_per_formula_unit": 0.87, "magnetisation_T": 0.046, "site_moments_μB": {"Y1": 0.09, "Y2": 0.08, "Y3": 0.09, "Y4": 0.08}, "spin_polarisation_at_fermi_level_percent": 36, "list_of_orders": [{"order": "parallel spins", "energy_meV_per_magnetic_atom": 0}, {"order": "no moments", "energy_meV_per_magnetic_atom": 4.4}]}, "ground_state": {"method": "r²SCAN", "program": "dft", "energy_above_hull_meV_per_atom": 17}, "notes_on_the_results": {"notes": ["By their coarse meshes of k-points, the list's energies can be several meV off.", "Learned potentials relaxed some other structures of this formula and put them higher, and DFT didn't calculate them, so one may still be lower.", "DFT often gives a metal weak moments that the real one lacks, so this one's may not be real.", "This is the lowest state found from eight collinear starts. The list's distances and energies, per Y, are from rougher runs with fewer k-points, on the structure relaxed from parallel spins. With the two compared states relaxed and with the full k-points, the best other state lies 5.1 meV per Y higher."]}}